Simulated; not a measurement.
{"material": "amorphous Si₅₁La₄₉ oxynitride with 9% N", "family": "silicate, aluminate and oxynitride glasses", "design": {"Al": 0, "Mg": 0, "Sr": 0, "La": 49, "Y": 0, "Sc": 0, "Ta": 0, "Ti": 0, "nitrogen": 9}, "nominal_atomic_percent": {"Si": 19.03, "La": 18.29, "O": 57.04, "N": 5.64}, "method": "One small cell of this glass, which a learned potential quenched from the melt. r²SCAN in the DFT code relaxed the atoms without spin, in a cell whose volume the potential had set, and HSE06 was run on the result. A gap lies between a cell's highest filled and lowest empty levels at Γ, so tail and defect states count. The formation energy is from the elements' crystals and O₂ and N₂ molecules, with no correction. The quench is many orders of magnitude faster than any real melt's, and the glass has no hydrogen or pores, so a deposited film may be denser or lighter. This composition may crystallise, unmix or lose nitrogen when it is really melted.", "check_against_measurements": "None of these values has been checked against measurements.", "atoms_in_the_cell": {"La": 14, "N": 4, "O": 45, "Si": 15}, "shows_crystalline_order": false, "formation_energy_ev_per_atom": -3.2, "r2scan_gap_ev": 3.833, "hse06_gap_ev": 5.074, "relaxation": {"converged": true, "steps": 7, "energy_change_ev": -0.132, "largest_force_left_ev_per_angstrom": 0.04}, "structure_from_the_learned_potential": {"cubic_cell_side_angstrom": 10.443, "positions_angstrom": {"La": [[0.116, 4.408, 6.449], [1.568, 2.39, 0.015], [9.32, 9.332, 10.004], [2.92, 7.07, 5.788], [7.221, 9.536, 6.7], [1.591, 9.197, 2.35], [1.785, 6.173, 9.954], [7.194, 2.132, 4.203], [8.712, 4.636, 10.227], [3.494, 3.51, 4.01], [1.208, 0.734, 6.454], [7.367, 8.682, 2.935], [6.439, 5.443, 7.298], [6.054, 2.175, 9.729]], "N": [[5.515, 6.506, 1.768], [4.036, 8.459, 3.536], [2.812, 0.03, 0.601], [3.053, 2.055, 6.977]], "O": [[2.91, 4.662, 6.172], [2.123, 4.009, 8.599], [7.804, 5.463, 2.804], [8.244, 4.139, 5.171], [6.614, 4.139, 0.823], [3.756, 10.414, 5.489], [5.614, 0.421, 0.708], [10.322, 0.487, 1.122], [9.84, 6.823, 9.673], [9.616, 6.262, 4.614], [8.788, 8.799, 4.945], [9.074, 8.398, 7.786], [5.69, 3.973, 3.265], [3.957, 2.402, 0.701], [5.106, 2.223, 5.269], [2.749, 7.07, 1.583], [1.242, 8.583, 10.211], [1.074, 8.141, 4.801], [7.398, 8.19, 0.631], [7.709, 3.176, 8.245], [10.12, 2.319, 7.537], [3.26, 9.295, 8.475], [3.442, 6.726, 8.211], [8.149, 1.338, 6.159], [0.917, 0.493, 3.977], [4.947, 8.045, 10.008], [8.511, 2.284, 0.482], [8.21, 0.563, 8.592], [0.949, 2.857, 4.923], [7.959, 0.469, 2.438], [5.429, 8.004, 7.311], [0.471, 4.391, 0.283], [8.785, 5.643, 7.652], [9.857, 8.156, 2.723], [9.618, 2.313, 2.953], [1.175, 0.348, 8.853], [6.699, 6.16, 9.547], [4.806, 3.909, 8.023], [3.612, 5.868, 3.772], [1.789, 2.607, 2.484], [5.521, 0.743, 7.486], [4.09, 0.699, 2.912], [6.956, 6.48, 5.128], [6.102, 10.099, 4.4], [0.731, 6.621, 7.37]], "Si": [[2.191, 9.786, 9.647], [6.159, 7.187, 0.241], [6.31, 4.974, 2.158], [0.7, 2.042, 3.529], [9.064, 1.375, 1.674], [8.547, 1.877, 7.664], [3.273, 3.684, 7.486], [4.335, 8.042, 8.51], [9.981, 7.878, 4.342], [4.437, 1.262, 6.422], [4.004, 6.992, 2.625], [9.714, 6.936, 8.04], [4.148, 0.846, 1.216], [4.504, 9.979, 4.047], [8.099, 5.575, 4.44]]}}, "structure_relaxed_by_dft": {"cubic_cell_side_angstrom": 10.443, "positions_angstrom": {"La": [[0.08, 4.401, 6.407], [1.573, 2.361, 10.43], [9.347, 9.309, 9.976], [2.915, 7.08, 5.819], [7.213, 9.542, 6.684], [1.606, 9.214, 2.32], [1.784, 6.153, 9.977], [7.184, 2.146, 4.154], [8.735, 4.605, 10.242], [3.491, 3.52, 4.002], [1.184, 0.715, 6.422], [7.346, 8.69, 2.911], [6.42, 5.395, 7.335], [6.032, 2.152, 9.719]], "N": [[5.502, 6.517, 1.77], [4.062, 8.477, 3.538], [2.83, 0.032, 0.559], [3.03, 2.059, 6.982]], "O": [[2.917, 4.672, 6.188], [2.136, 4.024, 8.636], [7.785, 5.56, 2.855], [8.26, 4.157, 5.159], [6.685, 4.133, 0.904], [3.747, 0.007, 5.473], [5.621, 0.418, 0.717], [10.349, 0.442, 1.138], [9.854, 6.801, 9.684], [9.6, 6.308, 4.665], [8.76, 8.825, 4.932], [9.053, 8.341, 7.779], [5.692, 4.025, 3.305], [3.964, 2.4, 0.689], [5.12, 2.264, 5.289], [2.759, 7.078, 1.6], [1.235, 8.573, 10.229], [1.053, 8.178, 4.842], [7.399, 8.176, 0.614], [7.685, 3.155, 8.214], [10.11, 2.342, 7.55], [3.209, 9.229, 8.444], [3.495, 6.662, 8.226], [8.157, 1.358, 6.118], [0.929, 0.503, 3.956], [4.945, 8.069, 10.004], [8.573, 2.239, 0.433], [8.24, 0.534, 8.535], [0.951, 2.858, 4.902], [7.967, 0.469, 2.406], [5.399, 8.03, 7.289], [0.479, 4.376, 0.284], [8.811, 5.595, 7.673], [9.86, 8.168, 2.729], [9.632, 2.319, 2.916], [1.126, 0.296, 8.846], [6.673, 6.14, 9.559], [4.793, 3.85, 8.038], [3.607, 5.898, 3.798], [1.805, 2.606, 2.473], [5.501, 0.746, 7.487], [4.085, 0.718, 2.904], [6.949, 6.494, 5.213], [6.104, 10.15, 4.405], [0.733, 6.586, 7.384]], "Si": [[2.181, 9.767, 9.631], [6.149, 7.193, 0.226], [6.327, 5.01, 2.194], [0.709, 2.044, 3.506], [9.099, 1.349, 1.655], [8.538, 1.877, 7.633], [3.256, 3.681, 7.511], [4.331, 8.018, 8.507], [9.972, 7.919, 4.345], [4.43, 1.286, 6.419], [4.003, 7.01, 2.641], [9.72, 6.898, 8.056], [4.155, 0.845, 1.208], [4.506, 10.008, 4.045], [8.085, 5.619, 4.486]]}}, "run_times": ["a learned potential's quench at 7 K/ps in LAMMPS, 4 melts to a run, 4 runs (399 to 402 atoms): 3,752 to 3,775 s each on 4 vCPUs (AMD EPYC).", "a learned potential's quench of 6 small cells in LAMMPS (78 atoms): 240 s on 4 vCPUs (AMD EPYC).", "r²SCAN relaxation, 6 runs (78 to 80 atoms): 29 to 71 s each on 16 vCPUs (AMD EPYC, Intel Xeon).", "r²SCAN single point, 6 runs (78 to 80 atoms): 7 to 15 s each on 16 vCPUs (AMD EPYC, Intel Xeon).", "HSE06 single point, 6 runs (78 to 80 atoms): 15 to 25 s each on 16 vCPUs (AMD EPYC, Intel Xeon)."]}